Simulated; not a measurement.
{"material": "I4₁/amd WB(001) on Pnma Li₃PO₄(100)", "family": "metals on semiconductors and insulators", "design": {"substrate": "Li3PO4", "film": "WB", "fit": 1}, "method": "One abrupt interface between two stoichiometric slabs in vacuum, at 0 K, with the film strained to the substrate. Indices are on the axes of each space group's standard setting. Each crystal was relaxed beforehand in r²SCAN+rVV10 in VASP. The learned potential PET-MAD ranked its faces and endings, and with D3 chose the arrangement, and but for magnetic metals and some other magnets set the film's thinning and inner displacements and each slab's far face, which DFT holds as they are. r²SCAN+rVV10 in our DFT code (PAW, 480 eV, dipole correction) relaxed up to 6 Å on each side of the interface, and the same atoms of each slab alone, for up to three pairs of endings. The values are those of the pair with the highest work of separation less the cost of its two cuts, which is the potential's less what the bare slabs gain in DFT. Band edges are those of the unstrained bulk crystals in HSE06, plus any spin–orbit shift from r²SCAN in VASP, lined up by the atoms' potentials in each slab's middle, and followed to the interface along any field there.", "check_against_measurements": {"summary": "The barriers were compared with published measurements on 249 pairs, whatever face was measured and with a pair's two barriers related by its measured gap, and were 0.45 eV off for electrons and 0.53 for holes (root mean square), with the largest misses on wide gaps. Their differences between two substrates under one metal beat predicting none, though for electrons only narrowly without the gaps of over 5 eV, but those between two metals on one substrate didn't: they were 0.44 eV off against 0.38, though 70% of those measured at 0.2 eV or more had the right sign. The works were compared with those of 62 pairs, mostly from liquid drops on ceramics or glass and then raised by 28% (the median by which the solid metals' calculated surface energies exceed their liquids' measured surface tensions), and were 0.76 J/m² too high on average, most of all on nitrides, SiC and diamond, and their differences were worse than predicting none (1.04 against 0.54 J/m²). The dipole is unchecked. Where two metals' barriers were calculated to differ by 0.65 eV or more, the measured difference was typically a third of that, so a ranking of metals is the calculation's, and may not hold in real contacts. The 25 electron barriers that were calculated at 0.6 eV or less, with 1.5 eV or more for holes, were 0.5 eV too low on average. About a fifth of the library was added after this comparison: most of its magnets, ordered alloys and semimetals, every crystal of over 24 atoms, and those with Pr, Nd or a noble gas. Eleven electron barriers with those metals, seven of them Cr's, were then 0.77 eV off, or 0.43 without Cr on BN, which was 2.2 eV too low. Three more were stopped unfinished.", "properties": {"electron barrier": {"bar": "missed, with an error in a change of substrate of 0.63 eV, against a bar of 0.40 and 1.31 for predicting no change", "least_change_taken_as_resolved": "0.65 eV"}, "hole barrier": {"bar": "missed, with an error in a change of substrate of 0.80 eV, against a bar of 0.40 and 1.71 for predicting no change", "least_change_taken_as_resolved": "0.8 eV"}}, "failed": {"a barrier's change between two metals on one substrate": "an error of 0.44 eV, against a bar of 0.40 and 0.38 for predicting no change", "work of separation": "an error in a change of 1.04 J/m², against a bar of 0.45 and 0.54 for predicting no change"}}, "known_limit": "Against measurements of liquid metals on crystals with a gap, this method's works of separation did worse than predicting no change. They are those of ideal, clean faces, and can be many times the measured ones, above all on diamond, SiC and nitrides.", "warnings": ["Only those faces of Li₃PO₄ that have small cells were tried, so it may have one of lower energy.", "Nothing tests how far the two crystals would react in time, or whether this interface could be grown. Other faces, endings or oxygen contents can give very different values."], "substrate": {"formula": "Li3PO4", "space_group": "Pnma", "lattice_lengths_A": [10.405, 6.064, 4.876], "face": "(100)", "cells_in_the_ending": 1, "outer_planes_before_relaxing": "Li₂O₂, LiPO at 0.8 Å, O at 1.2 Å, LiO at 2.4 Å", "on_the_relaxed_bare_face": "each element's outermost atom lies at a depth of 0.0 Å for O, 0.1 Å for Li and 0.7 Å for P", "hse06_gap_eV": 7.96, "r2scan_rvv10_gap_without_spin_orbit_coupling_eV": 6.7, "spin_orbit_coupling_included": false, "bare_ionisation_energy_eV": 7.4, "bare_electron_affinity_eV": -0.57}, "film": {"formula": "WB", "space_group": "I4_1/amd", "lattice_lengths_A": [3.123, 3.123, 16.836], "face": "(001)", "cells_in_the_ending": 1, "outer_planes_before_relaxing": "B, W at 0.7 Å, W at 2.5 Å", "on_the_relaxed_bare_face": "each element's outermost atom lies at a depth of 0.0 Å for B and 0.4 Å for W", "note": "The lattice lengths are the unstrained crystal's, and the bare levels the strained film's.", "bare_work_function_eV": 4.7}, "fit": "6 cells of WB(001) on 2 of Li₃PO₄(100), with [010] along [010], in 59.1 Å² and 200 atoms; the film is strained by +4.1% and −2.9% in the plane and −0.3% along its normal", "values": {"electron_barrier_eV": 3.34, "hole_barrier_eV": 4.62, "work_of_separation_J_per_m2": 0.87, "shortest_distance_across_A": 2.37, "interface_dipole_eV": 1.93}, "standard_errors": {}, "definitions": {"electron_barrier_eV": "The substrate's conduction edge less the Fermi level.", "hole_barrier_eV": "The Fermi level less the substrate's valence edge.", "work_of_separation_J_per_m2": "The energy to part the interface into two relaxed slabs, with the film still strained.", "shortest_distance_across_A": "The shortest distance between an atom of the substrate and one of the film.", "interface_dipole_eV": "How far joining raises the film's levels against the substrate's, from where a common vacuum level puts them."}, "search": ["the learned potential PET-MAD, with D3's dispersion, relaxed 32 placings, and has a work of separation of 0.91 J/m² for this one", "Li₃PO₄ ends, before relaxing and in one cell of its face, in Li₂O₂, LiPO at 0.8 Å, O at 1.2 Å, LiO at 2.4 Å", "WB ends, before relaxing and in one cell of its face, in B, W at 0.7 Å, W at 2.5 Å"], "other_endings": [], "bonding": "shortest distance across 2.37 Å (W–O, the film's atom first); contacts within 1.17 times their covalent radii and 0.7 Å of both atoms' shortest: W–O 6.8 per nm² at 2.37 Å, W–Li 10.1 per nm² at 2.76–3.07 Å", "structure": {"cell_A": [[0.0, 6.064, 0.0], [-9.752, 0.0, 0.0], [0.0, 0.0, 46.08]], "symbols": "Li Li O O O P Li O O Li P O O O Li Li Li Li O O O P Li O O Li P O O O Li Li Li Li O O O P Li O O Li P O O O Li Li Li Li O O O P Li O O Li P O O O Li Li Li Li O O O P Li O O Li P O O O Li Li Li Li O O O P Li O O Li P O O O Li Li Li Li O O O P Li O O Li P O O O Li Li Li Li O O O P Li O O Li P O O O Li Li B W W B B W W B B W W B B W W B B W W B B W W B B W W B B W W B B W W B B W W B B W W B B W W B B W W B B W W B B W W B B W W B B W W B B W W B", "substrate_atoms": 128, "positions_from_the_learned_potential_A": [[-0.87, 0.06, 7.1], [-0.88, 2.98, 7.09], [-3.87, 0.24, 7.01], [-3.88, 2.79, 7.01], [-1.82, 1.52, 7.71], [-3.37, 1.52, 7.71], [-3.83, 4.55, 7.81], [-1.02, 4.55, 8.1], [-3.85, 1.51, 9.19], [-1.0, 1.52, 9.47], [-1.52, 4.55, 9.56], [-3.06, 4.55, 9.58], [-1.0, 5.81, 10.28], [-1.0, 3.29, 10.28], [-3.92, 6.06, 10.34], [-3.92, 3.03, 10.34], [-1.48, 0.01, 12.12], [-1.48, 3.02, 12.12], [-3.44, 0.26, 12.18], [-3.44, 2.78, 12.18], [-0.62, 1.52, 12.9], [-3.95, 1.52, 12.91], [-3.43, 4.55, 13.03], [-1.43, 4.55, 13.29], [-3.44, 1.52, 14.37], [-1.45, 1.52, 14.63], [-0.93, 4.55, 14.74], [-4.26, 4.55, 14.76], [-1.43, 5.81, 15.48], [-1.43, 3.29, 15.48], [-3.39, 6.06, 15.54], [-3.39, 3.04, 15.54], [-0.95, 0.01, 17.32], [-0.95, 3.02, 17.32], [-3.87, 0.26, 17.38], [-3.87, 2.78, 17.38], [-1.82, 1.52, 18.1], [-3.36, 1.52, 18.12], [-3.89, 4.55, 18.24], [-1.01, 4.55, 18.5], [-3.87, 1.52, 19.57], [-0.99, 1.52, 19.83], [-1.51, 4.55, 19.95], [-3.05, 4.55, 19.96], [-1.0, 5.81, 20.68], [-1.0, 3.29, 20.68], [-3.92, 6.06, 20.75], [-3.92, 3.04, 20.75], [-1.52, 0.0, 22.5], [-1.52, 3.03, 22.5], [-3.47, 0.25, 22.59], [-3.47, 2.79, 22.6], [-0.6, 1.51, 23.21], [-3.92, 1.52, 23.35], [-3.57, 4.55, 23.43], [-1.57, 4.55, 23.81], [-3.26, 1.52, 24.75], [-1.25, 1.52, 25.04], [-0.74, 4.55, 25.1], [-4.36, 4.55, 25.23], [-1.07, 5.84, 25.91], [-1.06, 3.26, 25.92], [-3.18, 6.02, 25.85], [-3.18, 3.09, 25.85], [-5.75, 0.06, 7.1], [-5.75, 2.98, 7.09], [-8.75, 0.24, 7.01], [-8.75, 2.79, 7.01], [-6.69, 1.52, 7.71], [-8.25, 1.52, 7.71], [-8.7, 4.55, 7.81], [-5.9, 4.55, 8.1], [-8.73, 1.51, 9.19], [-5.87, 1.52, 9.47], [-6.39, 4.55, 9.56], [-7.93, 4.55, 9.58], [-5.88, 5.81, 10.28], [-5.87, 3.29, 10.28], [-8.79, 6.06, 10.34], [-8.79, 3.03, 10.34], [-6.36, 0.01, 12.12], [-6.36, 3.02, 12.12], [-8.32, 0.26, 12.18], [-8.32, 2.78, 12.18], [-5.49, 1.52, 12.9], [-8.82, 1.52, 12.91], [-8.3, 4.55, 13.03], [-6.31, 4.55, 13.29], [-8.32, 1.52, 14.37], [-6.32, 1.52, 14.63], [-5.8, 4.55, 14.74], [-9.14, 4.55, 14.76], [-6.31, 5.81, 15.48], [-6.31, 3.29, 15.48], [-8.27, 6.06, 15.54], [-8.27, 3.04, 15.54], [-5.83, 0.01, 17.32], [-5.83, 3.02, 17.32], [-8.75, 0.26, 17.38], [-8.75, 2.78, 17.38], [-6.7, 1.52, 18.1], [-8.24, 1.52, 18.12], [-8.76, 4.55, 18.24], [-5.88, 4.55, 18.5], [-8.75, 1.52, 19.57], [-5.87, 1.52, 19.83], [-6.39, 4.55, 19.95], [-7.93, 4.55, 19.96], [-5.88, 5.81, 20.68], [-5.88, 3.29, 20.68], [-8.8, 6.06, 20.75], [-8.8, 3.04, 20.75], [-6.3, 0.04, 22.54], [-6.3, 3.0, 22.53], [-8.27, 0.27, 22.52], [-8.27, 2.77, 22.53], [-5.45, 1.52, 23.46], [-8.8, 1.52, 23.24], [-8.18, 4.55, 23.22], [-6.31, 4.55, 23.73], [-8.36, 1.52, 24.71], [-6.39, 1.52, 25.17], [-5.91, 4.55, 25.22], [-9.0, 4.55, 24.84], [-6.52, 5.8, 25.92], [-6.52, 3.3, 25.93], [-8.43, 0.02, 25.83], [-8.43, 3.02, 25.83], [-5.42, 4.56, 39.07], [-7.04, 3.04, 38.59], [-5.41, 4.56, 36.77], [-7.04, 0.01, 36.15], [-7.04, 4.56, 35.07], [-8.67, 3.04, 34.37], [-7.1, 4.56, 32.61], [-5.44, 0.01, 31.96], [-7.09, 0.01, 30.83], [-8.67, 4.55, 30.11], [-6.95, 6.05, 28.22], [-8.66, 4.55, 27.89], [-2.17, 4.56, 39.07], [-3.79, 3.04, 38.59], [-2.16, 4.56, 36.77], [-3.79, 0.01, 36.15], [-3.79, 4.56, 35.07], [-5.42, 3.04, 34.37], [-3.78, 4.56, 32.6], [-2.14, 0.01, 31.94], [-3.79, 0.01, 30.85], [-5.49, 4.55, 30.28], [-3.8, 0.01, 28.52], [-5.33, 4.55, 28.08], [-8.67, 4.56, 39.07], [-0.54, 3.04, 38.59], [-8.67, 4.56, 36.77], [-0.54, 0.01, 36.15], [-0.54, 4.56, 35.07], [-2.17, 3.04, 34.37], [-0.5, 4.56, 32.6], [-8.67, 0.01, 31.85], [-0.5, 0.01, 30.83], [-2.09, 4.55, 30.23], [-0.62, 6.06, 28.2], [-2.28, 4.55, 27.99], [-5.42, 1.53, 39.07], [-7.04, 0.01, 38.59], [-5.41, 1.52, 36.77], [-7.04, 3.04, 36.15], [-7.04, 1.52, 35.07], [-8.67, 0.01, 34.37], [-7.1, 1.52, 32.6], [-5.44, 3.03, 31.96], [-7.09, 3.04, 30.83], [-8.67, 1.52, 30.09], [-6.95, 3.05, 28.22], [-8.66, 1.52, 27.82], [-2.17, 1.53, 39.07], [-3.79, 0.01, 38.59], [-2.16, 1.52, 36.77], [-3.79, 3.04, 36.15], [-3.79, 1.52, 35.07], [-5.42, 0.01, 34.37], [-3.78, 1.52, 32.59], [-2.14, 3.04, 31.94], [-3.79, 3.04, 30.85], [-5.5, 1.52, 30.24], [-3.8, 3.03, 28.52], [-5.34, 1.52, 27.96], [-8.67, 1.53, 39.07], [-0.54, 0.01, 38.59], [-8.67, 1.52, 36.77], [-0.54, 3.04, 36.15], [-0.54, 1.52, 35.07], [-2.17, 0.01, 34.37], [-0.5, 1.52, 32.6], [-8.67, 3.04, 31.85], [-0.5, 3.04, 30.83], [-2.09, 1.52, 30.21], [-0.62, 3.05, 28.2], [-2.25, 1.52, 27.93]], "relaxed_positions_A": [[-0.87, 0.06, 7.1], [-0.88, 2.98, 7.09], [-3.87, 0.24, 7.01], [-3.88, 2.79, 7.01], [-1.82, 1.52, 7.71], [-3.37, 1.52, 7.71], [-3.83, 4.55, 7.81], [-1.02, 4.55, 8.1], [-3.85, 1.51, 9.19], [-1.0, 1.52, 9.47], [-1.52, 4.55, 9.56], [-3.06, 4.55, 9.58], [-1.0, 5.81, 10.28], [-1.0, 3.29, 10.28], [-3.92, 6.06, 10.34], [-3.92, 3.03, 10.34], [-1.48, 0.01, 12.12], [-1.48, 3.02, 12.12], [-3.44, 0.26, 12.18], [-3.44, 2.78, 12.18], [-0.62, 1.52, 12.9], [-3.95, 1.52, 12.91], [-3.43, 4.55, 13.03], [-1.43, 4.55, 13.29], [-3.44, 1.52, 14.37], [-1.45, 1.52, 14.63], [-0.93, 4.55, 14.74], [-4.26, 4.55, 14.76], [-1.43, 5.81, 15.48], [-1.43, 3.29, 15.48], [-3.39, 6.06, 15.54], [-3.39, 3.04, 15.54], [-0.95, 0.01, 17.32], [-0.95, 3.02, 17.32], [-3.87, 0.26, 17.38], [-3.87, 2.78, 17.38], [-1.82, 1.52, 18.1], [-3.36, 1.52, 18.12], [-3.89, 4.55, 18.24], [-1.01, 4.55, 18.5], [-3.87, 1.52, 19.57], [-0.99, 1.52, 19.83], [-1.51, 4.55, 19.95], [-3.05, 4.55, 19.96], [-1.0, 5.81, 20.68], [-1.0, 3.29, 20.68], [-3.92, 6.06, 20.75], [-3.92, 3.04, 20.75], [-1.52, -0.01, 22.54], [-1.52, 3.04, 22.54], [-3.48, 0.25, 22.58], [-3.48, 2.79, 22.58], [-0.59, 1.52, 23.19], [-3.9, 1.52, 23.36], [-3.6, 4.55, 23.49], [-1.6, 4.55, 23.85], [-3.2, 1.52, 24.74], [-1.17, 1.52, 25.07], [-0.73, 4.55, 25.12], [-4.37, 4.55, 25.29], [-1.03, 5.85, 25.93], [-1.03, 3.25, 25.93], [-3.12, 6.02, 25.86], [-3.12, 3.08, 25.86], [-5.75, 0.06, 7.1], [-5.75, 2.98, 7.09], [-8.75, 0.24, 7.01], [-8.75, 2.79, 7.01], [-6.69, 1.52, 7.71], [-8.25, 1.52, 7.71], [-8.7, 4.55, 7.81], [-5.9, 4.55, 8.1], [-8.73, 1.51, 9.19], [-5.87, 1.52, 9.47], [-6.39, 4.55, 9.56], [-7.93, 4.55, 9.58], [-5.88, 5.81, 10.28], [-5.87, 3.29, 10.28], [-8.79, 6.06, 10.34], [-8.79, 3.03, 10.34], [-6.36, 0.01, 12.12], [-6.36, 3.02, 12.12], [-8.32, 0.26, 12.18], [-8.32, 2.78, 12.18], [-5.49, 1.52, 12.9], [-8.82, 1.52, 12.91], [-8.3, 4.55, 13.03], [-6.31, 4.55, 13.29], [-8.32, 1.52, 14.37], [-6.32, 1.52, 14.63], [-5.8, 4.55, 14.74], [-9.14, 4.55, 14.76], [-6.31, 5.81, 15.48], [-6.31, 3.29, 15.48], [-8.27, 6.06, 15.54], [-8.27, 3.04, 15.54], [-5.83, 0.01, 17.32], [-5.83, 3.02, 17.32], [-8.75, 0.26, 17.38], [-8.75, 2.78, 17.38], [-6.7, 1.52, 18.1], [-8.24, 1.52, 18.12], [-8.76, 4.55, 18.24], [-5.88, 4.55, 18.5], [-8.75, 1.52, 19.57], [-5.87, 1.52, 19.83], [-6.39, 4.55, 19.95], [-7.93, 4.55, 19.96], [-5.88, 5.81, 20.68], [-5.88, 3.29, 20.68], [-8.8, 6.06, 20.75], [-8.8, 3.04, 20.75], [-6.28, 0.04, 22.58], [-6.28, 3.0, 22.58], [-8.25, 0.27, 22.51], [-8.25, 2.77, 22.51], [-5.44, 1.52, 23.5], [-8.79, 1.52, 23.23], [-8.15, 4.55, 23.24], [-6.29, 4.55, 23.76], [-8.35, 1.52, 24.7], [-6.37, 1.52, 25.23], [-5.93, 4.55, 25.27], [-8.99, 4.55, 24.82], [-6.55, 5.81, 25.95], [-6.55, 3.29, 25.95], [-8.46, 0.02, 25.84], [-8.46, 3.02, 25.84], [-5.43, 4.55, 39.11], [-7.05, 3.04, 38.63], [-5.42, 4.55, 36.81], [-7.05, 0.01, 36.19], [-7.05, 4.55, 35.11], [-8.68, 3.04, 34.41], [-7.09, 4.55, 32.67], [-5.44, 0.01, 32.01], [-7.11, 0.01, 30.87], [-8.68, 4.55, 30.17], [-6.97, 6.05, 28.26], [-8.66, 4.55, 27.96], [-2.18, 4.55, 39.11], [-3.8, 3.04, 38.63], [-2.17, 4.55, 36.81], [-3.8, 0.01, 36.19], [-3.8, 4.55, 35.11], [-5.43, 3.04, 34.41], [-3.79, 4.55, 32.65], [-2.15, 0.01, 31.99], [-3.79, 0.01, 30.85], [-5.51, 4.55, 30.33], [-3.8, 0.01, 28.54], [-5.36, 4.55, 28.16], [-8.68, 4.55, 39.11], [-0.55, 3.04, 38.63], [-8.67, 4.55, 36.81], [-0.55, 0.01, 36.19], [-0.55, 4.55, 35.11], [-2.17, 3.04, 34.41], [-0.52, 4.55, 32.66], [-8.68, 0.01, 31.91], [-0.5, 0.01, 30.87], [-2.08, 4.55, 30.29], [-0.6, 6.06, 28.25], [-2.25, 4.55, 28.08], [-5.43, 1.52, 39.11], [-7.05, 0.0, 38.63], [-5.42, 1.52, 36.81], [-7.05, 3.04, 36.19], [-7.05, 1.52, 35.11], [-8.68, 0.0, 34.41], [-7.09, 1.52, 32.67], [-5.44, 3.03, 32.01], [-7.11, 3.03, 30.87], [-8.68, 1.52, 30.15], [-6.97, 3.05, 28.26], [-8.66, 1.52, 27.91], [-2.18, 1.52, 39.11], [-3.8, 0.0, 38.63], [-2.17, 1.52, 36.81], [-3.8, 3.04, 36.19], [-3.8, 1.52, 35.11], [-5.43, 0.0, 34.41], [-3.79, 1.52, 32.65], [-2.15, 3.03, 31.99], [-3.79, 3.03, 30.85], [-5.52, 1.52, 30.29], [-3.8, 3.03, 28.54], [-5.36, 1.52, 28.05], [-8.68, 1.52, 39.11], [-0.55, 0.0, 38.63], [-8.67, 1.52, 36.81], [-0.55, 3.04, 36.19], [-0.55, 1.52, 35.11], [-2.17, 0.0, 34.41], [-0.52, 1.52, 32.66], [-8.68, 3.03, 31.91], [-0.5, 3.03, 30.87], [-2.08, 1.52, 30.27], [-0.6, 3.05, 28.25], [-2.23, 1.52, 28.03]], "largest_force_eV_per_A": 0.059}, "run_times": ["structure search with the learned potential PET-MAD and D3 (200 atoms): 464 s on 16 vCPUs (AMD EPYC).", "r²SCAN+rVV10 potentials and edges of a bulk crystal in our DFT code (32 atoms): 7 s on 16 vCPUs (AMD EPYC).", "HSE06 band edges of a bulk crystal in our DFT code (32 atoms): 6 s on 60 vCPUs (AMD EPYC).", "r²SCAN+rVV10 relaxation of a slab in our DFT code, 3 runs (72 to 200 atoms): 91 to 531 s each on 16 vCPUs (AMD EPYC, Intel Xeon).", "r²SCAN+rVV10 single point of a slab in our DFT code, 3 runs (72 to 200 atoms): 54 to 405 s each on 16 vCPUs (AMD EPYC, Intel Xeon)."]}